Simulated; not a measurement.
{"formula": "MoPd6Pt2", "space_group": "C2/m", "property": "plasma frequency and Fermi velocity", "method": {"name": "r²SCAN", "program": "The DFT code and BoltzTraP2 26.3.1", "known_error": "In our tests on 28 metals, its plasma frequencies missed the measured ones by 13% in the median and were mostly too high, most of all in the magnets Fe and FeSn, at 1.7 and 2.6 times the measured."}, "notes": ["BoltzTraP2 interpolated the bands from 10112 irreducible k-points. The sums over the Fermi surface are at 300 K, without spin–orbit coupling. The plasma frequency is Drude's, unscreened. All electrons are taken to have one mean free path λ, which isn't calculated. Correlations that make electrons heavier are left out."], "structure": {"cell": {"a": 11.74, "b": 3.889, "c": 6.204, "beta": 108.23}, "sites": [["Mo", "2a", 0, 0, 0], ["Pd", "4i", 0.1111, 0, 0.6724], ["Pd", "4i", 0.2205, 0, 0.3297], ["Pd", "4i", 0.3369, 0, 0.9968], ["Pt", "4i", 0.4473, 0, 0.676]], "relaxed_in": "r²SCAN", "starting_structure": "a guess, made by putting other elements into another crystal's structure, and relaxing or resizing it with learned potentials"}, "values": {"plasma_frequency_eV": 3.66, "rms_fermi_velocity_1e5_m_per_s": 3.16, "resistivity_times_mean_free_path_1e-16_ohm_m2": 13.0, "lowest_plasma_frequency_eV": 3.2, "highest_plasma_frequency_eV": 4.02, "resistivity_times_mean_free_path_along_best_axis_1e-16_ohm_m2": 11.2, "resistivity_times_mean_free_path_along_worst_axis_1e-16_ohm_m2": 17.8}, "ground_state": {"method": "r²SCAN", "program": "dft", "energy_above_hull_meV_per_atom": 0, "magnetic_order": "none"}, "notes_on_the_results": {"notes": ["The plasma frequency is 4.02 eV at 12° from a, 3.72 along b and 3.20 at 12° from the normal to the ab plane, with a root mean square of 3.66. On their own k-mesh, these sums have 0.77 states per eV and atom at the Fermi level.", "The resistivity times λ is 11.2 × 10⁻¹⁶ Ω m² at 10° from a, 11.8 along b and 17.8 at 10° from the normal to the ab plane, with a harmonic mean of 13.0."]}, "run_times": {"this_property": ["r²SCAN single point with band energies, 22 runs (9 atoms, 360 k-points): from 11 s (bands at 164 k-points) to 26 s (bands at 1,011 k-points) on 16 vCPUs, summing to 7.4 min.", "BoltzTraP2, band interpolation and Boltzmann transport, 3 runs (9 atoms): from 4 s (8 bands, 164 irreducible k-points) to 8 s (9 bands, 1,171 irreducible k-points) on 4 vCPUs (AMD EPYC), summing to 16 s.", "BoltzTraP2, band interpolation and Boltzmann transport, 2 runs (9 atoms, 9 bands): 28 s (3,350 irreducible k-points) and 3.8 min (10,112 irreducible k-points) on 32 vCPUs (AMD EPYC).", "Together these used 4.3 vCPU-hours."]}}